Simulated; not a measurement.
{"formula": "V5FeSi2", "space_group": "P-4m2", "property": "plasma frequency and Fermi velocity", "method": {"name": "r²SCAN", "program": "The DFT code and BoltzTraP2 26.3.1", "known_error": "In our tests on 28 metals, its plasma frequencies missed the measured ones by 13% in the median and were mostly too high, most of all in the magnets Fe and FeSn, at 1.7 and 2.6 times the measured."}, "notes": ["BoltzTraP2 interpolated the bands from 664 irreducible k-points. The sums over the Fermi surface are at 300 K, without spin–orbit coupling. The plasma frequency is Drude's, unscreened. All electrons are taken to have one mean free path λ, which isn't calculated. Correlations that make electrons heavier are left out.", "These are the figures of the magnetic order that is given, and can change much with that order.", "The remaining notes are on the crystal's structure and ground state.", "r²SCAN can give a metal moments that are too large, or that the real one lacks, and can choose the wrong order."], "structure": {"cell": {"a": 4.609, "c": 4.635}, "sites": [["V", "1a", 0, 0, 0], ["V", "4k", 0.2503, 0.5, 0.2488], ["Fe", "1d", 0, 0, 0.5], ["Si", "2g", 0, 0.5, 0.7523]], "relaxed_in": "r²SCAN", "starting_structure": "a guess, made by putting other elements into another crystal's structure, and relaxing or resizing it with learned potentials"}, "values": {"plasma_frequency_eV": 2.49, "rms_fermi_velocity_1e5_m_per_s": 2.39, "resistivity_times_mean_free_path_1e-16_ohm_m2": 20.5, "lowest_plasma_frequency_eV": 2.01, "highest_plasma_frequency_eV": 2.7, "resistivity_times_mean_free_path_along_best_axis_1e-16_ohm_m2": 17.9, "resistivity_times_mean_free_path_along_worst_axis_1e-16_ohm_m2": 29.1}, "ground_state": {"method": "r²SCAN", "program": "dft", "energy_above_hull_meV_per_atom": 0, "magnetic_order": "antiferromagnetic"}, "notes_on_the_results": {"notes": ["The plasma frequency is 2.70 eV in the ab plane and 2.01 along c, with a root mean square of 2.49. On their own k-mesh, these sums have 0.51 states per eV and atom at the Fermi level.", "The resistivity times λ is 17.9 × 10⁻¹⁶ Ω m² in the ab plane and 29.1 along c, with a harmonic mean of 20.5."]}, "run_times": {"this_property": ["r²SCAN single point with band energies, 8 runs (16 atoms, 486 k-points, spin-polarised): from 51 s (bands at 50 k-points) to 1.7 min (bands at 332 k-points) on 16 vCPUs (AMD EPYC), summing to 11 min.", "BoltzTraP2, band interpolation and Boltzmann transport, 4 runs (16 atoms): from 5 s (26 bands, 108 irreducible k-points) to 10 s (28 bands, 664 irreducible k-points) on 4 vCPUs (Intel Xeon), summing to 26 s.", "Together these used 3.1 vCPU-hours."]}}